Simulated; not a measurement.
{"formula": "BaLa5Se8", "space_group": "I-4", "property": "plasma frequency and Fermi velocity", "method": {"name": "r²SCAN+rVV10", "program": "The DFT code and BoltzTraP2 26.3.1", "known_error": "In our tests on 28 metals, its plasma frequencies missed the measured ones by 13% in the median and were mostly too high, most of all in the magnets Fe and FeSn, at 1.7 and 2.6 times the measured."}, "notes": ["BoltzTraP2 interpolated the bands from 75 irreducible k-points. The sums over the Fermi surface are at 300 K, without spin–orbit coupling. The plasma frequency is Drude's, unscreened. All electrons are taken to have one mean free path λ, which isn't calculated. Correlations that make electrons heavier are left out."], "structure": {"cell": {"a": 9.173, "c": 9.114}, "sites": [["Ba", "2a", 0, 0, 0], ["La", "2c", 0, 0.5, 0.25], ["La", "8g", 0.1273, 0.2509, 0.6275], ["Se", "8g", 0.0748, 0.179, 0.3076], ["Se", "8g", 0.0777, 0.3338, 0.9484]], "relaxed_in": "r²SCAN+rVV10", "starting_structure": "a guess, made by putting other elements into another crystal's structure, and relaxing or resizing it with learned potentials"}, "values": {"plasma_frequency_eV": 1.4, "rms_fermi_velocity_1e5_m_per_s": 1.7, "resistivity_times_mean_free_path_1e-16_ohm_m2": 44.2, "lowest_plasma_frequency_eV": 1.33, "highest_plasma_frequency_eV": 1.54, "resistivity_times_mean_free_path_along_best_axis_1e-16_ohm_m2": 39.1, "resistivity_times_mean_free_path_along_worst_axis_1e-16_ohm_m2": 47.4}, "ground_state": {"method": "r²SCAN+rVV10", "program": "dft", "energy_above_hull_meV_per_atom": 7, "magnetic_order": "none"}, "notes_on_the_results": {"notes": ["The plasma frequency is 1.33 eV in the ab plane and 1.54 along c, with a root mean square of 1.40. On their own k-mesh, these sums have 0.71 states per eV and atom at the Fermi level.", "The resistivity times λ is 47.4 × 10⁻¹⁶ Ω m² in the ab plane and 39.1 along c, with a harmonic mean of 44.2.", "The remaining notes are on the crystal's structure and ground state.", "The ground state's Fermi level lies about 0.4 eV above a gap of about 2.1 eV, with 1 electron between them for every 14 atoms."]}, "run_times": {"this_property": ["r²SCAN+rVV10 single point with band energies, 3 runs (14 atoms, 108 k-points): from 18 s (bands at 32 k-points) to 83 s (bands at 320 k-points) on 16 vCPUs (AMD EPYC), summing to 2.0 min.", "BoltzTraP2, band interpolation and Boltzmann transport, 2 runs (14 atoms, 5 bands): 5 s (32 irreducible k-points) and 5 s (75 irreducible k-points) on 4 vCPUs (AMD EPYC).", "Together these used 33 vCPU-minutes."]}}